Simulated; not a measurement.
{"material": "amorphous Si₆₈Al₃₂ oxide", "family": "silicate, aluminate and oxynitride glasses", "design": {"Al": 32, "Mg": 0, "Sr": 0, "La": 0, "Y": 0, "Sc": 0, "Ta": 0, "Ti": 0, "nitrogen": 0}, "nominal_atomic_percent": {"Si": 23.94, "Al": 11.27, "O": 64.79}, "method": "One small cell of this glass, which a learned potential quenched from the melt. r²SCAN in the DFT code relaxed the atoms without spin, in a cell whose volume the potential had set, and HSE06 was run on the result. A gap lies between a cell's highest filled and lowest empty levels at Γ, so tail and defect states count. The formation energy is from the elements' crystals and O₂ and N₂ molecules, with no correction. The quench is many orders of magnitude faster than any real melt's, and the glass has no hydrogen or pores, so a deposited film may be denser or lighter. This composition may crystallise or unmix when it is really melted.", "check_against_measurements": "None of these values has been checked against measurements.", "atoms_in_the_cell": {"Al": 8, "O": 50, "Si": 19}, "shows_crystalline_order": false, "formation_energy_ev_per_atom": -2.953, "r2scan_gap_ev": 4.454, "hse06_gap_ev": 5.555, "relaxation": {"converged": true, "steps": 7, "energy_change_ev": -0.085, "largest_force_left_ev_per_angstrom": 0.045}, "structure_from_the_learned_potential": {"cubic_cell_side_angstrom": 10.343, "positions_angstrom": {"Al": [[2.474, 6.241, 5.154], [9.789, 7.532, 0.703], [5.629, 9.212, 2.059], [9.975, 1.666, 0.209], [5.396, 4.867, 5.549], [5.438, 7.727, 5.011], [5.159, 6.261, 0.441], [10.234, 4.72, 1.599]], "O": [[4.688, 3.317, 5.555], [1.568, 4.344, 1.735], [0.856, 7.548, 4.913], [8.477, 1.847, 6.847], [4.499, 10.165, 1.11], [7.788, 4.654, 8.958], [1.606, 1.488, 7.351], [1.268, 1.632, 9.956], [9.667, 3.468, 0.283], [8.513, 8.643, 1.116], [9.565, 0.752, 1.67], [1.568, 8.307, 7.43], [9.568, 5.832, 0.248], [3.061, 8.514, 9.69], [6.7, 8.201, 6.009], [3.736, 1.616, 8.936], [0.067, 6.966, 2.306], [6.504, 2.747, 2.404], [6.245, 5.285, 1.415], [6.545, 4.871, 4.002], [6.474, 5.303, 6.766], [2.327, 3.698, 8.53], [9.342, 9.057, 3.528], [5.46, 8.041, 0.606], [7.711, 9.838, 7.774], [2.781, 1.549, 4.97], [0.486, 8.21, 9.875], [7.095, 0.026, 2.492], [8.025, 1.644, 4.284], [5.1, 9.749, 8.82], [8.994, 4.468, 2.777], [10.302, 4.714, 8.248], [6.383, 1.652, 8.433], [7.747, 7.157, 8.165], [2.475, 5.864, 3.533], [3.566, 6.002, 1.07], [5.513, 6.011, 9.121], [5.338, 1.174, 4.122], [9.361, 8.394, 6.486], [2.007, 6.251, 8.902], [1.857, 5.332, 6.457], [0.972, 10.042, 5.578], [4.222, 4.098, 2.715], [8.637, 3.999, 5.322], [8.823, 1.234, 9.376], [5.309, 8.382, 3.491], [8.741, 6.544, 4.355], [4.336, 6.386, 5.393], [0.169, 2.14, 5.189], [4.692, 0.823, 6.596]], "Si": [[8.745, 9.827, 2.174], [1.767, 7.84, 9.01], [9.283, 4.622, 9.493], [2.932, 5.083, 2.216], [8.301, 4.992, 4.103], [0.568, 8.632, 6.207], [2.195, 2.093, 8.748], [7.879, 1.053, 8.133], [7.846, 8.39, 7.115], [1.397, 1.251, 5.775], [6.732, 1.454, 3.353], [1.56, 4.997, 7.991], [4.973, 0.903, 8.195], [4.362, 1.768, 5.312], [5.83, 4.233, 2.523], [6.823, 5.784, 8.246], [8.929, 2.401, 5.422], [4.443, 9.165, 10.177], [9.916, 7.526, 3.739]]}}, "structure_relaxed_by_dft": {"cubic_cell_side_angstrom": 10.343, "positions_angstrom": {"Al": [[2.519, 6.199, 5.178], [9.783, 7.535, 0.713], [5.624, 9.183, 2.022], [9.954, 1.654, 0.194], [5.414, 4.831, 5.555], [5.509, 7.683, 4.964], [5.155, 6.242, 0.411], [10.25, 4.718, 1.601]], "O": [[4.708, 3.283, 5.556], [1.584, 4.351, 1.738], [0.851, 7.568, 4.934], [8.513, 1.853, 6.87], [4.526, 10.178, 1.09], [7.808, 4.665, 8.963], [1.61, 1.604, 7.304], [1.227, 1.597, 9.909], [9.687, 3.469, 0.284], [8.486, 8.63, 1.138], [9.569, 0.742, 1.676], [1.579, 8.3, 7.444], [9.593, 5.835, 0.251], [3.036, 8.544, 9.717], [6.74, 8.215, 5.965], [3.706, 1.583, 8.928], [0.065, 6.967, 2.322], [6.49, 2.747, 2.423], [6.246, 5.266, 1.391], [6.566, 4.885, 3.996], [6.519, 5.29, 6.744], [2.354, 3.721, 8.618], [9.339, 9.054, 3.538], [5.448, 8.033, 0.565], [7.671, 9.85, 7.776], [2.761, 1.569, 4.912], [0.453, 8.252, 9.876], [7.093, 0.023, 2.502], [7.982, 1.653, 4.319], [5.087, 9.741, 8.793], [9.0, 4.465, 2.774], [10.322, 4.711, 8.252], [6.336, 1.669, 8.346], [7.718, 7.173, 8.168], [2.473, 5.893, 3.546], [3.58, 6.005, 1.078], [5.503, 5.974, 9.088], [5.315, 1.132, 4.112], [9.375, 8.416, 6.537], [1.985, 6.266, 8.972], [1.914, 5.333, 6.506], [0.984, 10.062, 5.619], [4.234, 4.138, 2.757], [8.66, 3.997, 5.328], [8.739, 1.246, 9.408], [5.341, 8.3, 3.433], [8.768, 6.528, 4.37], [4.381, 6.371, 5.392], [0.152, 2.126, 5.139], [4.61, 0.785, 6.573]], "Si": [[8.74, 9.824, 2.183], [1.747, 7.858, 9.036], [9.304, 4.625, 9.5], [2.935, 5.097, 2.225], [8.318, 4.983, 4.102], [0.579, 8.644, 6.228], [2.182, 2.111, 8.748], [7.843, 1.075, 8.132], [7.846, 8.405, 7.121], [1.396, 1.283, 5.752], [6.708, 1.451, 3.363], [1.582, 5.006, 8.049], [4.936, 0.889, 8.163], [4.336, 1.743, 5.289], [5.833, 4.239, 2.516], [6.836, 5.775, 8.238], [8.927, 2.397, 5.431], [4.441, 9.177, 10.161], [9.924, 7.529, 3.754]]}}, "run_times": ["a learned potential's quench at 7 K/ps in LAMMPS, 4 melts to a run, 4 runs (398 to 403 atoms): 2,748 to 2,830 s each on 4 vCPUs (Intel Xeon).", "a learned potential's quench of 6 small cells in LAMMPS (82 atoms): 259 s on 4 vCPUs (AMD EPYC).", "r²SCAN relaxation, 6 runs (77 to 82 atoms): 16 to 92 s each on 16 vCPUs (AMD EPYC, Intel Xeon).", "r²SCAN single point, 6 runs (77 to 82 atoms): 5 to 17 s each on 16 vCPUs (AMD EPYC, Intel Xeon).", "HSE06 single point, 6 runs (77 to 82 atoms): 21 to 42 s each on 16 vCPUs (AMD EPYC, Intel Xeon)."]}